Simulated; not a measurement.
{"material": "P6₃/mmc Re(10-11) on I23 Bi₁₂GeO₂₀(110)", "family": "metals on semiconductors and insulators", "design": {"substrate": "Bi12GeO20", "film": "Re", "fit": 1}, "method": "One abrupt interface between two stoichiometric slabs in vacuum, at 0 K, with the film strained to the substrate. Indices are on the axes of each space group's standard setting. Each crystal was relaxed beforehand in r²SCAN+rVV10 in VASP. The learned potential PET-MAD ranked its faces and endings, and with D3 chose the arrangement, and but for magnetic metals and some other magnets set the film's thinning and inner displacements and each slab's far face, which DFT holds as they are. r²SCAN+rVV10 in our DFT code (PAW, 480 eV, dipole correction) relaxed up to 6 Å on each side of the interface, and the same atoms of each slab alone, for up to three pairs of endings. The values are those of the pair with the highest work of separation less the cost of its two cuts, which is the potential's less what the bare slabs gain in DFT. Band edges are those of the unstrained bulk crystals in HSE06, plus any spin–orbit shift, lined up by the atoms' potentials in each slab's middle, and followed to the interface along any field there. The spin–orbit shifts of Bi₁₂GeO₂₀ are HSE06's own, on that build. They're how far the whole zone's edges move, against the mean potential, when the coupling is turned on.", "check_against_measurements": {"summary": "The barriers were compared with published measurements on 249 pairs, whatever face was measured and with a pair's two barriers related by its measured gap, and were 0.45 eV off for electrons and 0.53 for holes (root mean square), with the largest misses on wide gaps. Their differences between two substrates under one metal beat predicting none, though for electrons only narrowly without the gaps of over 5 eV, but those between two metals on one substrate didn't: they were 0.44 eV off against 0.38, though 70% of those measured at 0.2 eV or more had the right sign. The works were compared with those of 62 pairs, mostly from liquid drops on ceramics or glass and then raised by 28% (the median by which the solid metals' calculated surface energies exceed their liquids' measured surface tensions), and were 0.76 J/m² too high on average, most of all on nitrides, SiC and diamond, and their differences were worse than predicting none (1.04 against 0.54 J/m²). The dipole is unchecked. Where two metals' barriers were calculated to differ by 0.65 eV or more, the measured difference was typically a third of that, so a ranking of metals is the calculation's, and may not hold in real contacts. The 25 electron barriers that were calculated at 0.6 eV or less, with 1.5 eV or more for holes, were 0.5 eV too low on average. About a fifth of the library was added after this comparison: most of its magnets, ordered alloys and semimetals, every crystal of over 24 atoms, and those with Pr, Nd or a noble gas. Eleven electron barriers with those metals, seven of them Cr's, were then 0.77 eV off, or 0.43 without Cr on BN, which was 2.2 eV too low. Three more were stopped unfinished.", "properties": {"electron barrier": {"bar": "missed, with an error in a change of substrate of 0.63 eV, against a bar of 0.40 and 1.31 for predicting no change", "least_change_taken_as_resolved": "0.65 eV"}, "hole barrier": {"bar": "missed, with an error in a change of substrate of 0.80 eV, against a bar of 0.40 and 1.71 for predicting no change", "least_change_taken_as_resolved": "0.8 eV"}}, "failed": {"a barrier's change between two metals on one substrate": "an error of 0.44 eV, against a bar of 0.40 and 0.38 for predicting no change", "work of separation": "an error in a change of 1.04 J/m², against a bar of 0.45 and 0.54 for predicting no change"}}, "known_limit": "Against measurements of liquid metals on crystals with a gap, this method's works of separation did worse than predicting no change. They are those of ideal, clean faces, and can be many times the measured ones, above all on diamond, SiC and nitrides.", "warnings": ["Only those faces of Bi₁₂GeO₂₀ that have small cells were tried, so it may have one of lower energy.", "Nothing tests how far the two crystals would react in time, or whether this interface could be grown. Other faces, endings or oxygen contents can give very different values."], "caution": "Some of these results are doubtful; see the notes after them.", "substrate": {"formula": "Bi12GeO20", "space_group": "I23", "lattice_lengths_A": [10.113, 10.113, 10.113], "face": "(110)", "cells_in_the_ending": 1, "outer_planes_before_relaxing": "Bi, O₄ at 0.9 Å, Bi₂ at 1.3 Å, O₂ at 1.8 Å (the cut goes through a plane of Bi₂, and leaves it partly filled, with Bi)", "on_the_relaxed_bare_face": "each element's outermost atom lies at a depth of 0.0 Å for Bi, 0.3 Å for O and 3.3 Å for Ge", "hse06_gap_eV": 3.22, "r2scan_rvv10_gap_without_spin_orbit_coupling_eV": 2.82, "spin_orbit_coupling_included": true, "bare_ionisation_energy_eV": 6.23, "bare_electron_affinity_eV": 3.02}, "film": {"formula": "Re", "space_group": "P6_3/mmc", "lattice_lengths_A": [2.751, 2.751, 4.448], "face": "(10-11)", "cells_in_the_ending": 1, "outer_planes_before_relaxing": "Re, Re at 0.4 Å, Re at 2.1 Å, Re at 2.5 Å", "note": "The lattice lengths are the unstrained crystal's, and the bare levels the strained film's.", "bare_work_function_eV": 5.13}, "fit": "5 cells of Re(10-11) on 1 of Bi₁₂GeO₂₀(110), with [4-51-3] along [1-1-1], in 72.3 Å² and 159 atoms; the film is strained by +4.0% and +0.2% in the plane and −1.4% along its normal", "values": {"electron_barrier_eV": 0.98, "hole_barrier_eV": 2.23, "work_of_separation_J_per_m2": 2.43, "shortest_distance_across_A": 1.99, "interface_dipole_eV": 1.13}, "standard_errors": {}, "definitions": {"electron_barrier_eV": "The substrate's conduction edge less the Fermi level.", "hole_barrier_eV": "The Fermi level less the substrate's valence edge.", "work_of_separation_J_per_m2": "The energy to part the interface into two relaxed slabs, with the film still strained.", "shortest_distance_across_A": "The shortest distance between an atom of the substrate and one of the film.", "interface_dipole_eV": "How far joining raises the film's levels against the substrate's, from where a common vacuum level puts them."}, "search": ["the learned potential PET-MAD, with D3's dispersion, relaxed 32 placings, and has a work of separation of 2.57 J/m² for this one", "Bi₁₂GeO₂₀ ends, before relaxing and in one cell of its face, in Bi, O₄ at 0.9 Å, Bi₂ at 1.3 Å, O₂ at 1.8 Å (the cut goes through a plane of Bi₂, and leaves it partly filled, with Bi)", "Re ends, before relaxing and in one cell of its face, in Re, Re at 0.4 Å, Re at 2.1 Å, Re at 2.5 Å"], "other_endings": [], "bonding": "shortest distance across 1.99 Å (Re–O, the film's atom first); contacts within 1.17 times their covalent radii and 0.7 Å of both atoms' shortest: Re–O 11.1 per nm² at 1.99–2.23 Å, Re–Bi 5.5 per nm² at 2.81–3.24 Å", "structure": {"cell_A": [[8.758, 0.0, 0.0], [-2.919, 8.257, 0.0], [0.0, 0.0, 46.08]], "symbols": "Bi O O O O Bi Bi O O O Bi Bi Bi O Ge O O O O O Bi Bi Bi O O O Bi Bi O O O O Bi Bi O O O O Bi Bi O O O Bi Bi Bi O Ge O O O O O Bi Bi Bi O O O Bi Bi O O O O Bi Bi O O O O Bi Bi O O O Bi Bi Bi O Ge O O O O O Bi Bi Bi O O O Bi Bi O O O O Bi Re Re Re Re Re Re Re Re Re Re Re Re Re Re Re Re Re Re Re Re Re Re Re Re Re Re Re Re Re Re Re Re Re Re Re Re Re Re Re Re Re Re Re Re Re Re Re Re Re Re Re Re Re Re Re Re Re Re Re Re", "substrate_atoms": 99, "positions_from_the_learned_potential_A": [[3.99, 3.89, 6.57], [4.58, 6.09, 6.87], [2.21, 4.74, 7.18], [-1.0, 3.81, 7.27], [2.11, 8.01, 7.41], [6.62, 5.68, 7.71], [2.96, 0.21, 7.77], [3.49, 2.21, 7.92], [5.25, 4.15, 8.36], [0.71, 0.89, 8.53], [2.96, 6.45, 8.4], [0.62, 3.51, 8.51], [6.08, 2.1, 8.87], [0.5, 5.67, 9.04], [0.04, 0.05, 9.9], [7.04, 0.07, 9.93], [6.38, 6.57, 9.8], [3.36, 0.03, 9.87], [7.62, 3.2, 9.97], [5.09, 2.38, 10.74], [0.08, 6.32, 10.96], [2.97, 1.86, 11.05], [4.88, 4.93, 11.28], [0.63, 0.74, 11.41], [2.17, 6.31, 11.57], [0.75, 4.04, 11.8], [-0.93, 2.83, 12.09], [3.04, 8.07, 12.31], [6.61, 4.65, 12.45], [3.51, 0.58, 12.62], [3.69, 3.74, 12.68], [4.7, 6.64, 12.72], [-2.16, 7.54, 13.45], [1.99, 4.6, 13.53], [1.78, 2.51, 14.27], [8.13, 0.59, 14.31], [2.29, 7.63, 14.36], [-0.74, 3.65, 14.53], [3.67, 1.43, 14.67], [5.9, 4.19, 14.89], [6.43, 6.19, 15.21], [2.29, 0.03, 15.39], [3.51, 4.96, 15.62], [0.12, 2.15, 15.71], [3.67, 7.55, 15.92], [0.12, 6.29, 16.03], [6.43, 1.49, 16.21], [2.92, 4.13, 17.07], [1.15, 4.13, 17.07], [3.51, 2.46, 17.07], [6.35, 4.13, 17.07], [1.78, 7.36, 17.07], [-0.74, 6.56, 17.92], [5.9, 2.21, 18.1], [5.89, 5.98, 18.21], [1.99, 0.83, 18.43], [3.51, 4.96, 18.51], [-0.74, 2.17, 18.75], [3.69, 8.13, 18.92], [1.99, 6.96, 19.24], [0.12, 3.94, 19.46], [3.69, 0.52, 19.6], [6.43, 4.71, 19.78], [-2.15, 7.86, 19.83], [1.78, 2.51, 19.87], [3.67, 3.41, 20.6], [7.83, 0.47, 20.68], [4.7, 6.64, 21.42], [2.29, 4.72, 21.46], [-0.63, 3.5, 21.51], [2.18, 7.78, 21.68], [6.59, 5.55, 21.82], [2.98, 0.06, 22.04], [3.56, 2.06, 22.37], [5.15, 4.16, 22.49], [0.67, 0.55, 22.81], [3.06, 6.25, 22.83], [0.65, 3.62, 23.21], [5.91, 2.21, 23.04], [0.51, 5.78, 23.29], [-2.82, 8.06, 24.29], [7.12, 0.14, 24.31], [6.18, 6.29, 24.28], [3.48, 0.08, 24.22], [7.39, 3.55, 24.15], [5.11, 2.33, 25.03], [0.19, 6.39, 25.35], [2.78, 1.69, 25.4], [5.99, 4.45, 25.63], [0.98, 0.41, 25.67], [2.29, 6.78, 25.67], [1.13, 4.37, 25.58], [-0.11, 2.55, 27.19], [5.96, 0.43, 26.23], [-1.68, 5.39, 27.55], [3.77, 0.67, 27.04], [5.26, 2.97, 27.9], [4.68, 6.86, 27.56], [2.9, 4.91, 26.82], [1.72, 5.22, 39.51], [3.35, 7.54, 39.25], [1.28, 7.09, 37.65], [5.76, 1.04, 37.24], [3.05, 7.12, 35.5], [7.56, 1.12, 35.15], [5.47, 0.63, 33.46], [2.39, 6.19, 33.09], [7.31, 0.73, 31.39], [1.86, 7.95, 30.92], [2.04, 5.73, 29.37], [3.82, 7.95, 29.0], [4.05, 3.57, 39.51], [5.69, 5.89, 39.25], [3.62, 5.44, 37.65], [5.17, 7.64, 37.24], [5.39, 5.47, 35.5], [-1.78, 7.72, 35.15], [4.9, 7.25, 33.46], [4.72, 4.53, 33.1], [-2.03, 7.33, 31.38], [4.2, 6.24, 30.93], [4.47, 4.01, 29.44], [6.06, 6.44, 28.94], [6.39, 1.92, 39.51], [-0.73, 4.24, 39.25], [5.96, 3.79, 37.65], [-1.25, 5.99, 37.24], [-1.04, 3.81, 35.5], [0.56, 6.07, 35.15], [-1.53, 5.59, 33.45], [7.05, 2.87, 33.1], [0.29, 5.73, 31.37], [6.56, 4.61, 30.95], [6.68, 2.36, 29.3], [-0.41, 4.79, 28.98], [-0.62, 6.88, 39.51], [3.94, 0.94, 39.25], [1.87, 0.49, 37.65], [3.42, 2.69, 37.24], [3.63, 0.51, 35.5], [5.23, 2.77, 35.15], [3.15, 2.3, 33.48], [0.07, 7.84, 33.1], [4.97, 2.41, 31.42], [2.47, 1.32, 31.0], [-0.25, 7.46, 29.41], [4.16, 1.42, 28.92], [-0.04, 0.27, 39.51], [1.6, 2.59, 39.25], [-0.47, 2.14, 37.65], [1.09, 4.34, 37.24], [1.3, 2.16, 35.5], [2.89, 4.42, 35.15], [0.8, 3.95, 33.47], [0.63, 1.23, 33.1], [2.6, 4.06, 31.39], [0.06, 2.97, 30.97], [0.36, 0.83, 29.44], [1.93, 3.08, 29.06]], "relaxed_positions_A": [[3.99, 3.89, 6.57], [4.58, 6.09, 6.87], [2.21, 4.74, 7.18], [-1.0, 3.81, 7.27], [2.11, 8.01, 7.41], [6.62, 5.68, 7.71], [2.96, 0.21, 7.77], [3.49, 2.21, 7.92], [5.25, 4.15, 8.36], [0.71, 0.89, 8.53], [2.96, 6.45, 8.4], [0.62, 3.51, 8.51], [6.08, 2.1, 8.87], [0.5, 5.67, 9.04], [0.04, 0.05, 9.9], [7.04, 0.07, 9.93], [6.38, 6.57, 9.8], [3.36, 0.03, 9.87], [7.62, 3.2, 9.97], [5.09, 2.38, 10.74], [0.08, 6.32, 10.96], [2.97, 1.86, 11.05], [4.88, 4.93, 11.28], [0.63, 0.74, 11.41], [2.17, 6.31, 11.57], [0.75, 4.04, 11.8], [-0.93, 2.83, 12.09], [3.04, 8.07, 12.31], [6.61, 4.65, 12.45], [3.51, 0.58, 12.62], [3.69, 3.74, 12.68], [4.7, 6.64, 12.72], [-2.16, 7.54, 13.45], [1.99, 4.6, 13.53], [1.78, 2.51, 14.27], [8.13, 0.59, 14.31], [2.29, 7.63, 14.36], [-0.74, 3.65, 14.53], [3.67, 1.43, 14.67], [5.9, 4.19, 14.89], [6.43, 6.19, 15.21], [2.29, 0.03, 15.39], [3.51, 4.96, 15.62], [0.12, 2.15, 15.71], [3.67, 7.55, 15.92], [0.12, 6.29, 16.03], [6.43, 1.49, 16.21], [2.92, 4.13, 17.07], [1.15, 4.13, 17.07], [3.51, 2.46, 17.07], [6.35, 4.13, 17.07], [1.78, 7.36, 17.07], [-0.74, 6.56, 17.92], [5.9, 2.21, 18.1], [5.89, 5.98, 18.21], [1.99, 0.83, 18.43], [3.51, 4.96, 18.51], [-0.74, 2.17, 18.75], [3.69, 8.13, 18.92], [1.99, 6.96, 19.24], [0.12, 3.94, 19.46], [3.69, 0.52, 19.6], [6.43, 4.71, 19.78], [-2.15, 7.86, 19.83], [1.78, 2.51, 19.87], [3.67, 3.41, 20.6], [7.83, 0.47, 20.68], [4.7, 6.64, 21.42], [2.29, 4.72, 21.46], [-0.63, 3.5, 21.51], [2.18, 7.78, 21.68], [6.59, 5.55, 21.82], [2.98, 0.06, 22.04], [3.57, 2.06, 22.35], [5.14, 4.17, 22.46], [0.67, 0.55, 22.79], [3.07, 6.26, 22.84], [0.66, 3.64, 23.19], [5.92, 2.24, 23.03], [0.52, 5.79, 23.28], [-2.84, 8.07, 24.27], [7.11, 0.19, 24.29], [6.13, 6.29, 24.25], [3.45, 0.09, 24.21], [7.38, 3.62, 24.11], [5.1, 2.37, 25.0], [0.22, 6.4, 25.32], [2.73, 1.71, 25.4], [6.01, 4.47, 25.66], [0.99, 0.39, 25.65], [2.3, 6.89, 25.67], [1.3, 4.44, 25.54], [-0.1, 2.57, 27.26], [5.96, 0.57, 26.25], [-1.67, 5.41, 27.61], [3.77, 0.75, 27.02], [5.27, 2.93, 28.0], [4.7, 6.92, 27.62], [2.93, 5.1, 26.86], [1.68, 5.16, 39.59], [3.32, 7.48, 39.33], [1.25, 7.03, 37.72], [5.72, 0.97, 37.32], [3.02, 7.05, 35.57], [7.53, 1.05, 35.22], [5.44, 0.57, 33.54], [2.35, 6.13, 33.16], [7.25, 0.64, 31.48], [1.83, 7.86, 31.0], [2.0, 5.63, 29.45], [3.75, 7.92, 29.08], [4.02, 3.51, 39.59], [5.65, 5.83, 39.33], [3.59, 5.38, 37.72], [5.14, 7.58, 37.32], [5.35, 5.4, 35.57], [-1.81, 7.66, 35.22], [4.88, 7.19, 33.54], [4.69, 4.44, 33.15], [-2.11, 7.23, 31.46], [4.16, 6.18, 31.04], [4.46, 4.0, 29.52], [6.03, 6.38, 29.0], [6.35, 1.86, 39.59], [-0.77, 4.17, 39.33], [5.92, 3.72, 37.72], [-1.28, 5.92, 37.32], [-1.07, 3.75, 35.57], [0.52, 6.0, 35.22], [-1.55, 5.54, 33.53], [7.01, 2.8, 33.17], [0.26, 5.64, 31.49], [6.51, 4.51, 31.03], [6.7, 2.27, 29.36], [-0.42, 4.75, 29.07], [-0.65, 6.81, 39.59], [3.9, 0.87, 39.33], [1.83, 0.42, 37.72], [3.39, 2.62, 37.32], [3.6, 0.44, 35.57], [5.19, 2.7, 35.22], [3.13, 2.25, 33.57], [0.02, 7.77, 33.17], [4.9, 2.3, 31.46], [2.42, 1.24, 31.09], [-0.29, 7.43, 29.53], [4.14, 1.29, 28.98], [-0.07, 0.2, 39.59], [1.57, 2.52, 39.33], [-0.5, 2.07, 37.72], [1.05, 4.27, 37.32], [1.26, 2.1, 35.57], [2.86, 4.35, 35.22], [0.78, 3.88, 33.54], [0.59, 1.15, 33.17], [2.57, 3.94, 31.48], [0.02, 2.9, 31.07], [0.31, 0.82, 29.54], [1.92, 3.05, 29.15]], "largest_force_eV_per_A": 0.028}, "notes_on_the_results": {"warnings": ["Bi₁₂GeO₂₀'s bare levels, and so the dipole, are those of its partly filled plane, and may be far from a real surface's. So may the line-up, where the crystals hardly bond.", "The joined cell has rearranged, moving an atom of O in Bi₁₂GeO₂₀ by 2.1 Å, and another search could end elsewhere.", "The crystals have begun to react or mix, and the values include that. These atoms have lost at least half of their shortest bonds to their own crystal, and are bonded to the other: 1 Bi of Bi₁₂GeO₂₀ (from O to Re) and 2 O of Bi₁₂GeO₂₀ (from Bi to Re).", "The comparison with measurements had no search of the whole zone, and took every spin–orbit shift from r²SCAN, so it doesn't test how the edges of Bi₁₂GeO₂₀ are found here."]}, "run_times": ["structure search with the learned potential PET-MAD and D3 (159 atoms): 652 s on 16 vCPUs (AMD EPYC).", "r²SCAN+rVV10 potentials and edges of a bulk crystal in our DFT code (33 atoms): 10 s on 16 vCPUs (AMD EPYC).", "HSE06 band edges of a bulk crystal in our DFT code (33 atoms): 19 s on 60 vCPUs (AMD EPYC).", "r²SCAN+rVV10 relaxation of a slab in our DFT code, 3 runs (60 to 159 atoms): 86 to 1,286 s each on 16 vCPUs (Intel Xeon).", "r²SCAN+rVV10 single point of a slab in our DFT code (159 atoms): 374 s on 60 vCPUs (Intel Xeon).", "r²SCAN+rVV10 single point of a slab in our DFT code, 2 runs (60 to 99 atoms): 138 to 150 s each on 16 vCPUs (Intel Xeon).", "HSE06 band edges of Bi₁₂GeO₂₀, at listed points and over the zone, in our DFT code (33 atoms): 41 s on 16 vCPUs (AMD EPYC).", "HSE06 band edges of Bi₁₂GeO₂₀ over the zone, without and with spin–orbit coupling, each started from r²SCAN, in our DFT code (33 atoms): 782 s on 16 vCPUs (Intel Xeon)."]}